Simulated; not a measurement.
{"formula": "BaTi2F10", "space_group": "C2/c", "property": "orbital make-up of the electronic states", "method": {"name": "r²SCAN, with Löwdin's projections of the states", "program": "our DFT code", "known_error": "In our tests on 61 crystals, our DFT code and VASP agreed within 0.05 eV on a centre and 1 point on a share nine times in ten, but another choice of orbitals often changes a share by 10 to 60% of itself, and typically moves a centre by 0.1 eV, or by 0.3 for an early metal's d and 0.7 for a metal's p."}, "notes": ["Our DFT code projects the states on free atoms' orbitals, made orthogonal by Löwdin's method, and our own script averages over energy, so counts and shares are approximate.", "A shell's centre is the mean energy of the middle 80% of its filled states, over all its element's atoms, and its marks are the means around their 10% and 90% points. Its count includes its share of the bonds, so a formally empty shell has one too.", "What a shell has below the lowest energy that is counted, as in the 2s bands of N, O and F, is left out, so its count can be short.", "Energies are from the valence-band top, and states are counted down to −12 eV, or −17 for Ba 5p. A shell may have gaps between its marks, so its centre is a mean and needn't be a level. Weight in a distant band can pull a mark far out, and the centre too.", "The shares of the highest filled and the lowest empty state are means over any states that are degenerate with them. Those within 0.3 eV can differ, since a flatter band nearby can outweigh that state.", "The rest of the states lies in shells that aren't named, such as most elements' outer s, or in no orbital, as between the atoms. Most metals' empty p shells aren't projected on, so their neighbours' counts and shares take in part of that weight.", "The empty d shell of Ba is projected on for the shares, and not for the counts.", "The d shell of Ba is wide enough to take in part of the neighbours' states, so its weight in the filled states can be too high.", "These states are calculated without spin–orbit coupling, which would split Ba 5p.", "The remaining notes are on the crystal's structure and ground state.", "The gap of a halide in r²SCAN is typically 25 to 35% too narrow, by our tests."], "values": {"filled_shells": {"Ba 5p": {"electrons_per_atom": 6.0, "centre_eV": -8.25, "lower_mark_eV": -8.3, "upper_mark_eV": -7.0}, "Ti 3d": {"electrons_per_atom": 1.7, "centre_eV": -2.86, "lower_mark_eV": -3.9, "upper_mark_eV": -1.5}, "F 2p": {"electrons_per_atom": 5.6, "centre_eV": -1.71, "lower_mark_eV": -3.5, "upper_mark_eV": -0.3}}, "shares_within_0.3_eV_of_the_valence_band_top_percent": {"F 2p": 98, "Ti 3d": 1, "Ba 5d": 1, "the rest": 1}, "shares_within_0.3_eV_of_the_conduction_band_bottom_percent": {"Ti 3d": 85, "F 2p": 13, "the rest": 2}, "shares_of_the_highest_filled_state_percent": {"F 2p": 98, "Ti 3d": 1, "the rest": 1}, "shares_of_the_lowest_empty_state_percent": {"Ti 3d": 86, "F 2p": 11, "Ba 5d": 1, "the rest": 1}}, "structure": {"cell": {"a": 6.016, "b": 14.763, "c": 8.387, "beta": 107.08}, "sites": [["Ba", "4e", 0, 0.0763, 0.25], ["Ti", "8f", 0.1936, 0.343, 0.1061], ["F", "4e", 0, 0.294, 0.25], ["F", "4e", 0, 0.8026, 0.25], ["F", "8f", 0.0814, 0.3607, 0.552], ["F", "8f", 0.1621, 0.208, 0.0757], ["F", "8f", 0.1835, 0.059, 0.9854], ["F", "8f", 0.2258, 0.4294, 0.2674]], "relaxed_in": "r²SCAN", "starting_structure": "a guess, made by putting other elements into another crystal's structure, and relaxing or resizing it with learned potentials"}, "ground_state": {"method": "r²SCAN", "program": "our DFT code", "energy_above_hull_meV_per_atom": 32, "magnetic_order": "none"}, "notes_on_the_results": {"notes": ["The highest energy at which Ba 5p holds most of the states is −8.14 eV, and the next band begins 4.00 eV above that."]}, "run_times": {"this_property": ["Our DFT code, r²SCAN single point with density of states, 2 runs (26 atoms, 75 k-points, 847-point k-mesh for the density of states): 68 to 70 s each on 16 vCPUs (AMD EPYC).", "Of these, the runs added for the analysis of the shells (methods run: r²SCAN) used 19 vCPU-minutes.", "Of these, the runs added for the analysis of the band edges (methods run: r²SCAN) used 18 vCPU-minutes.", "A calculation may also rest on runs that weren't added for it."]}}